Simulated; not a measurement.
{"material": "I-42m Ag₂BaGeS₄(100) on Pnma YF₃(101)", "family": "junctions of semiconductors and insulators", "design": {"substrate": "YF3", "film": "Ag2BaGeS4", "fit": 1}, "method": "One abrupt interface between two stoichiometric slabs in vacuum, at 0 K, with the film strained to the substrate. Each crystal was relaxed beforehand in r²SCAN+rVV10 in VASP. The learned potential PET-MAD ranked its faces and endings, and with D3 chose the arrangement, and but for a ferromagnet set the film's thinning and inner displacements and each slab's far face, which DFT holds as they are. r²SCAN+rVV10 in our DFT code (PAW, 480 eV, dipole correction) relaxed up to 6 Å on each side of the interface, and the same atoms of each slab alone, for up to three pairs of endings. The values are those of the pair with the highest work of separation less what its two cuts cost in the potential. Band edges are those of the unstrained bulk crystals in HSE06, plus any spin–orbit shift from r²SCAN in VASP, lined up by the atoms' potentials in each slab's middle, and followed to the interface along any field there.", "check_against_measurements": {"summary": "The valence offsets were compared with published measurements on 103 pairs, whatever face was measured, and the conduction offsets on 40, many of them derived from measured gaps. They were 0.91 and 0.93 eV off (root mean square). Half of the valence offsets were within 0.38 eV, but 19 missed by over 1 eV, and the worst by 3.9 eV. Sorted afterwards, those with a face that is said to be made neutral by a partly filled plane, or with a warning of a field, did no better than predicting no change, and those with a gap of over 6 eV were about 1.2 eV off. The work and the dipole are unchecked. About a fifth of the library was added after this comparison: most of its magnets, ordered alloys and semimetals, every crystal of over 24 atoms, and those with Pr, Nd or a noble gas.", "properties": {"valence offset": {"bar": "missed, with a mean error in a change of 0.92 eV, against a bar of 0.35 and 1.76 for predicting no change", "least_change_taken_as_resolved": "0.95 eV"}, "conduction offset": {"bar": "missed, with a mean error in a change of 0.70 eV, against a bar of 0.35 and 1.42 for predicting no change", "least_change_taken_as_resolved": "0.95 eV"}}}, "known_limit": "An outer plane is only partly filled on YF₃(101) (which keeps F of a plane of F₂). Such a face's bare levels may be far from a real surface's, and so may the line-up where the crystals hardly bond. The comparison with measurements didn't count these among its partly filled polar planes. Our DFT code often warns that a k-mesh, which is shifted off Γ, lacks the crystal's symmetry. For 107 bulk crystals with that warning, the HSE06 gaps were within 0.1 eV of VASP's. Its effect on the slabs is untested.", "warnings": ["Nothing tests whether the two crystals would react, or whether this interface could be grown. Other faces, endings or oxygen contents can give very different values."], "substrate": {"formula": "YF3", "space_group": "Pnma", "lattice_lengths_A": [6.37, 6.835, 4.34], "face": "(101)", "cells_in_the_ending": 1, "outer_planes_before_relaxing": "F, F at 0.6 Å, F₂ at 1.0 Å, Y at 1.3 Å", "hse06_gap_eV": 10.31, "spin_orbit_coupling_included": true, "bare_ionisation_energy_eV": 10.91, "bare_electron_affinity_eV": 0.6}, "film": {"formula": "Ag2BaGeS4", "space_group": "I-42m", "lattice_lengths_A": [6.813, 6.813, 8.001], "face": "(100)", "cells_in_the_ending": 1, "outer_planes_before_relaxing": "S₂, Ag₂BaGe at 1.3 Å, S₂ at 2.6 Å", "hse06_gap_eV": 1.63, "spin_orbit_coupling_included": true, "bare_ionisation_energy_eV": 5.51, "bare_electron_affinity_eV": 3.89}, "fit": "1 cell of Ag₂BaGeS₄(100) on 1 of YF₃(101), with [010] along [010], in 52.7 Å² and 152 atoms; the film is strained by +0.3% and −3.7% in the plane and +1.6% along its normal", "values": {"valence_offset_eV": 5.73, "conduction_offset_eV": -2.96, "work_of_separation_J_per_m2": 0.56, "shortest_distance_across_A": 2.55, "interface_dipole_eV": 0.33, "alignment": "straddling (type I), with the lower conduction edge in Ag₂BaGeS₄ and the higher valence edge in Ag₂BaGeS₄"}, "standard_errors": {}, "definitions": {"valence_offset_eV": "The film's valence edge less the substrate's.", "conduction_offset_eV": "The film's conduction edge less the substrate's.", "work_of_separation_J_per_m2": "The energy to part the interface into two relaxed slabs, with the film still strained.", "shortest_distance_across_A": "The shortest distance between an atom of the substrate and one of the film.", "interface_dipole_eV": "How far joining raises the film's levels against the substrate's, from where a common vacuum level puts them."}, "search": ["the learned potential PET-MAD, with D3's dispersion, relaxed 32 placings, and has a work of separation of 0.58 J/m² for this one", "YF₃ ends, before relaxing and in one cell of its face, in F, F at 0.6 Å, F₂ at 1.0 Å, Y at 1.3 Å", "Ag₂BaGeS₄ ends, before relaxing and in one cell of its face, in S₂, Ag₂BaGe at 1.3 Å, S₂ at 2.6 Å"], "other_endings": [], "bonding": "shortest distance across 2.55 Å (Ag–F, the film's atom first); contacts within 1.17 times their covalent radii and 0.7 Å of both atoms' shortest: Ba–F 3.8 per nm² at 2.69–3.11 Å, S–Y 1.9 per nm² at 2.87 Å", "structure": {"cell_A": [[6.835, 0.0, 0.0], [0.0, 7.708, 0.0], [0.0, 0.0, 60.48]], "symbols": "F F F F Y Y F F F F Y Y F F F F F F F F Y Y F F F F Y Y F F F F F F F F Y Y F F F F Y Y F F F F F F F F Y Y F F F F Y Y F F F F F F F F Y Y F F F F Y Y F F F F F F F F Y Y F F F F Y Y F F F F S S Ag Ag Ba Ge S S S S Ag Ag Ba Ge S S S S Ag Ag Ba Ge S S S S Ag Ag Ba Ge S S S S Ag Ag Ba Ge S S S S Ag Ag Ba Ge S S S S Ag Ag Ba Ge S S", "substrate_atoms": 96, "positions_from_the_learned_potential_A": [[1.71, 5.77, 7.07], [1.71, 2.04, 7.61], [3.79, 0.32, 7.83], [6.47, 0.32, 7.83], [1.71, 4.05, 8.41], [1.71, 7.63, 8.5], [3.89, 3.42, 8.62], [6.36, 3.42, 8.62], [3.09, 5.75, 9.19], [0.33, 5.75, 9.19], [5.13, 1.41, 9.18], [5.13, 4.99, 9.8], [2.98, 1.25, 10.02], [0.44, 1.25, 10.02], [5.13, 7.21, 10.41], [1.71, 3.67, 10.59], [5.13, 2.98, 10.96], [1.71, 7.03, 11.29], [3.86, 5.31, 11.63], [6.39, 5.31, 11.63], [1.71, 1.48, 11.89], [1.71, 5.08, 12.41], [3.86, 0.91, 12.44], [6.39, 0.91, 12.44], [2.99, 3.23, 12.81], [0.43, 3.23, 12.81], [5.13, 6.76, 12.88], [5.13, 2.6, 13.33], [2.99, 6.51, 13.65], [0.43, 6.51, 13.65], [5.13, 4.8, 14.05], [1.71, 1.16, 14.2], [5.13, 0.53, 14.66], [1.71, 4.6, 14.81], [3.85, 2.89, 15.2], [6.4, 2.89, 15.2], [1.71, 6.79, 15.53], [1.71, 2.63, 15.97], [3.85, 6.17, 16.05], [6.4, 6.17, 16.05], [2.99, 0.78, 16.39], [0.43, 0.78, 16.39], [5.13, 4.32, 16.46], [5.13, 0.16, 16.91], [2.99, 4.06, 17.24], [0.43, 4.06, 17.24], [5.13, 2.35, 17.63], [1.71, 6.43, 17.78], [5.13, 5.79, 18.24], [1.71, 2.16, 18.39], [3.85, 0.45, 18.79], [6.4, 0.45, 18.79], [1.71, 4.35, 19.11], [1.71, 0.19, 19.56], [3.85, 3.72, 19.63], [6.4, 3.72, 19.63], [2.99, 6.05, 19.98], [0.43, 6.05, 19.98], [5.13, 1.88, 20.05], [5.13, 5.42, 20.5], [2.99, 1.62, 20.82], [0.43, 1.62, 20.82], [5.13, 7.62, 21.22], [1.71, 3.98, 21.37], [5.13, 3.35, 21.83], [1.71, 7.42, 21.98], [3.85, 5.71, 22.37], [6.4, 5.71, 22.37], [1.71, 1.91, 22.7], [1.71, 5.46, 23.1], [3.85, 1.29, 23.27], [6.4, 1.3, 23.28], [2.97, 3.62, 23.57], [0.45, 3.62, 23.58], [5.13, 7.14, 23.64], [5.12, 3.04, 24.08], [2.99, 6.85, 24.43], [0.45, 6.86, 24.42], [5.13, 5.19, 24.8], [1.73, 1.5, 25.01], [5.11, 0.74, 25.52], [1.71, 4.96, 25.69], [3.81, 3.27, 25.95], [6.4, 3.26, 25.97], [1.72, 7.16, 26.26], [1.7, 3.0, 26.76], [3.76, 6.38, 26.94], [6.52, 6.39, 26.9], [2.96, 1.07, 27.3], [0.44, 1.08, 27.23], [5.09, 4.53, 27.39], [5.14, 0.36, 27.73], [2.95, 4.04, 28.29], [0.33, 4.04, 28.26], [4.98, 2.48, 28.19], [5.26, 6.08, 29.01], [6.67, 6.58, 53.41], [2.37, 1.55, 53.41], [4.39, 1.62, 52.01], [4.66, 6.5, 52.01], [1.1, 4.07, 51.98], [1.1, 0.21, 52.19], [6.57, 1.43, 50.85], [2.47, 6.7, 50.85], [3.2, 2.84, 49.85], [5.84, 5.3, 49.84], [1.13, 5.65, 48.57], [1.08, 2.48, 48.57], [4.52, 0.21, 48.52], [4.52, 4.07, 48.56], [3.21, 5.27, 47.23], [5.83, 2.86, 47.23], [6.63, 6.71, 46.4], [2.41, 1.42, 46.4], [4.52, 2.14, 45.08], [4.52, 6.0, 45.08], [1.1, 4.07, 45.08], [1.1, 0.21, 45.08], [6.63, 1.41, 43.76], [2.41, 6.72, 43.77], [3.21, 2.86, 42.94], [5.83, 5.27, 42.94], [1.1, 5.99, 41.62], [1.1, 2.14, 41.62], [4.52, 0.21, 41.62], [4.52, 4.07, 41.62], [3.21, 5.27, 40.3], [5.83, 2.86, 40.3], [6.63, 6.71, 39.48], [2.41, 1.42, 39.48], [4.52, 2.14, 38.16], [4.52, 6.0, 38.16], [1.1, 4.07, 38.16], [1.1, 0.21, 38.16], [6.63, 1.41, 36.84], [2.41, 6.72, 36.84], [3.21, 2.86, 36.01], [5.83, 5.27, 36.01], [1.1, 5.59, 34.68], [1.11, 2.54, 34.7], [4.52, 0.2, 34.72], [4.53, 4.06, 34.67], [3.2, 5.26, 33.36], [5.85, 2.86, 33.39], [6.64, 6.5, 32.48], [2.32, 1.52, 32.5], [4.48, 1.63, 31.42], [4.39, 6.47, 31.32], [1.18, 4.11, 30.77], [1.06, 0.16, 31.26], [6.49, 1.39, 30.09], [2.38, 6.84, 29.84]], "relaxed_positions_A": [[1.71, 5.77, 7.07], [1.71, 2.04, 7.61], [3.79, 0.32, 7.83], [6.47, 0.32, 7.83], [1.71, 4.05, 8.41], [1.71, 7.63, 8.5], [3.89, 3.42, 8.62], [6.36, 3.42, 8.62], [3.09, 5.75, 9.19], [0.33, 5.75, 9.19], [5.13, 1.41, 9.18], [5.13, 4.99, 9.8], [2.98, 1.25, 10.02], [0.44, 1.25, 10.02], [5.13, 7.21, 10.41], [1.71, 3.67, 10.59], [5.13, 2.98, 10.96], [1.71, 7.03, 11.29], [3.86, 5.31, 11.63], [6.39, 5.31, 11.63], [1.71, 1.48, 11.89], [1.71, 5.08, 12.41], [3.86, 0.91, 12.44], [6.39, 0.91, 12.44], [2.99, 3.23, 12.81], [0.43, 3.23, 12.81], [5.13, 6.76, 12.88], [5.13, 2.6, 13.33], [2.99, 6.51, 13.65], [0.43, 6.51, 13.65], [5.13, 4.8, 14.05], [1.71, 1.16, 14.2], [5.13, 0.53, 14.66], [1.71, 4.6, 14.81], [3.85, 2.89, 15.2], [6.4, 2.89, 15.2], [1.71, 6.79, 15.53], [1.71, 2.63, 15.97], [3.85, 6.17, 16.05], [6.4, 6.17, 16.05], [2.99, 0.78, 16.39], [0.43, 0.78, 16.39], [5.13, 4.32, 16.46], [5.13, 0.16, 16.91], [2.99, 4.06, 17.24], [0.43, 4.06, 17.24], [5.13, 2.35, 17.63], [1.71, 6.43, 17.78], [5.13, 5.79, 18.24], [1.71, 2.16, 18.39], [3.85, 0.45, 18.79], [6.4, 0.45, 18.79], [1.71, 4.35, 19.11], [1.71, 0.19, 19.56], [3.85, 3.72, 19.63], [6.4, 3.72, 19.63], [2.99, 6.05, 19.98], [0.43, 6.05, 19.98], [5.13, 1.88, 20.05], [5.13, 5.42, 20.5], [2.99, 1.62, 20.82], [0.43, 1.62, 20.82], [5.13, 7.62, 21.22], [1.71, 3.98, 21.37], [5.13, 3.35, 21.83], [1.71, 7.42, 21.98], [3.85, 5.71, 22.37], [6.4, 5.71, 22.37], [1.71, 1.91, 22.7], [1.71, 5.45, 23.14], [3.85, 1.28, 23.25], [6.4, 1.29, 23.26], [2.98, 3.61, 23.55], [0.44, 3.61, 23.57], [5.13, 7.13, 23.65], [5.12, 3.01, 24.1], [2.99, 6.85, 24.43], [0.45, 6.86, 24.42], [5.13, 5.17, 24.77], [1.73, 1.51, 24.98], [5.11, 0.76, 25.49], [1.7, 4.96, 25.65], [3.8, 3.28, 25.92], [6.4, 3.27, 25.95], [1.72, 7.17, 26.27], [1.7, 3.0, 26.75], [3.77, 6.39, 26.89], [6.51, 6.4, 26.86], [2.96, 1.08, 27.27], [0.43, 1.08, 27.18], [5.09, 4.53, 27.36], [5.15, 0.36, 27.73], [2.96, 4.06, 28.24], [0.33, 4.05, 28.24], [4.97, 2.49, 28.12], [5.26, 6.09, 28.96], [6.67, 6.58, 53.37], [2.37, 1.55, 53.37], [4.39, 1.62, 51.98], [4.66, 6.5, 51.97], [1.1, 4.06, 51.94], [1.1, 0.21, 52.15], [6.56, 1.43, 50.81], [2.47, 6.7, 50.81], [3.2, 2.84, 49.81], [5.84, 5.29, 49.8], [1.13, 5.64, 48.53], [1.07, 2.48, 48.53], [4.52, 0.21, 48.48], [4.52, 4.06, 48.52], [3.21, 5.27, 47.19], [5.82, 2.86, 47.19], [6.62, 6.71, 46.36], [2.41, 1.42, 46.36], [4.52, 2.13, 45.04], [4.52, 5.99, 45.04], [1.1, 4.06, 45.04], [1.1, 0.21, 45.04], [6.62, 1.41, 43.73], [2.41, 6.71, 43.73], [3.21, 2.86, 42.9], [5.82, 5.27, 42.9], [1.1, 5.99, 41.58], [1.1, 2.14, 41.58], [4.51, 0.21, 41.58], [4.52, 4.06, 41.58], [3.21, 5.27, 40.26], [5.82, 2.86, 40.26], [6.62, 6.71, 39.44], [2.41, 1.42, 39.44], [4.52, 2.13, 38.12], [4.52, 5.99, 38.12], [1.1, 4.06, 38.12], [1.1, 0.21, 38.12], [6.62, 1.41, 36.8], [2.41, 6.71, 36.8], [3.21, 2.86, 35.97], [5.82, 5.27, 35.97], [1.09, 5.61, 34.65], [1.1, 2.52, 34.68], [4.52, 0.2, 34.7], [4.52, 4.06, 34.64], [3.18, 5.25, 33.33], [5.86, 2.86, 33.35], [6.62, 6.51, 32.41], [2.34, 1.5, 32.43], [4.52, 1.64, 31.4], [4.33, 6.47, 31.31], [1.18, 4.11, 30.79], [1.05, 0.16, 31.18], [6.51, 1.42, 30.03], [2.35, 6.82, 29.74]], "largest_force_eV_per_A": 0.04}, "run_times": ["structure search with the learned potential PET-MAD and D3 (152 atoms): 517 s on 16 vCPUs (AMD EPYC).", "r²SCAN+rVV10 potentials and edges of a bulk crystal in our DFT code, 2 runs (8 to 16 atoms): 5 s each on 16 vCPUs (AMD EPYC).", "HSE06 band edges of a bulk crystal in our DFT code, 2 runs (8 to 16 atoms): 9 to 12 s each on 16 vCPUs (AMD EPYC, Intel Xeon).", "r²SCAN+rVV10 relaxation of a slab in our DFT code, 3 runs (56 to 152 atoms): 41 to 194 s each on 16 vCPUs (AMD EPYC, Intel Xeon).", "r²SCAN+rVV10 single point of a slab in our DFT code, 3 runs (56 to 152 atoms): 95 to 216 s each on 16 vCPUs (AMD EPYC, Intel Xeon)."]}